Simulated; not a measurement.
{"property": "how strain changes a point defect's energies", "host": "crystalline InGaZnO4 with Ga and Zn ordered", "formula": "InGaZnO4", "defect": "Hf on a site of In paired with a vacancy of Ga", "symbol": "Hf_In–v_Ga", "method": "Plane-wave PAW DFT, in a supercell of 168 sites with one k-point away from Γ, Gaussian smearing of 0.01 eV and no symmetry, at 0 K and without vibrations, dispersion or spin–orbit coupling. Each charge starts from its own lowest site, structure and spin, which a search of many sites, rebonded shapes and random moves had found in r²SCAN and HSE06, without strain and with an older build. HSE06 relaxed the atoms to 0.005 eV/Å without strain, and to 0.01 at each strain of the series. DD-r²SCAN, r²SCAN and HSEsol each moved the atoms again, without strain. Each method has its own lattice and elastic constants, and its cutoff's middle is 510 eV in HSE06, 570 eV in DD-r²SCAN, 570 eV in r²SCAN and 570 eV in HSEsol. DD-r²SCAN is a dielectric-dependent global hybrid on r²SCAN, whose 24.7% of exact exchange is the inverse of r²SCAN's optical permittivity. Each relaxed cell was searched for lower electronic states, with an open shell's net spin held. A strained one starts from the unstrained structure and magnetic order, so another form may come lower under strain. Dipoles come from the stress less the perfect supercell's, averaged over the defect's own symmetry. Charged formation energies have Kumagai and Oba's correction, with r²SCAN's static permittivity and its slope in the strain. Their dipoles take the band edge's own slope, in place of the program's estimated offset.", "known_error": "Against measurements, and as a share of their mean size, HSE06 missed the volumes of 12 dopants in Si, Ge, GaAs and diamond by 20% on average, the pressure shifts of 16 levels in Si, Ge, GaAs and InP by 19%, and the traceless dipoles of 6 defects in Si and diamond by 26%, with every clear sign right. Most of those levels' shifts are largely the band's own. No other host was checked, and so no oxide or nitride.", "definitions": "Strain and stress are positive in tension. The conventional cell's a lies along x and its b in the plane of x and y, and tensors are listed as xx, yy, zz, yz, xz and xy. The elastic dipole is minus the formation energy's slope in the strain, with the atoms' chemical potentials fixed. The relaxation volume is that energy's slope in the pressure, where 1 Å³ is 6.24 meV/GPa. It's the crystal's change of volume at a fixed number of sites. An atom's listed neighbours are only its nearest, and may leave out bonds that are over about a tenth longer. So these volumes and the series leave out the new site that a vacancy's atom may take elsewhere, which its formation volume and enthalpy would include. A charged defect's values depend on where its electrons go, and have the Fermi level tied to the valence band's top unless they name the conduction band. Where a strain splits either edge, dipoles and slopes take its mean, while the series takes the highest valence state and the lowest conduction one. Under biaxial strain the crystal is a film on the named plane with a free face, and under uniaxial stress a bar along the named direction with free sides, both by linear elasticity. The values hold only for the printed form and its copies under the host's symmetry. Any form on an unlike site or along an unlike bond wasn't strained, though it can lie close in energy and have slopes of the other sign.", "notes": ["By the search it can also take the charge +1, +2 and +3, at which it wasn't strained.", "All the methods share a supercell and k-point that needn't have the host's symmetry. Where an unpaired electron has nearly equal orbitals to choose from, that can pick one or turn the dipole.", "r²SCAN has no value for the charge -1, since its spin was shared out differently."], "host_crystal": {"space_group": "P2/m", "a_b_c_Å": {"HSE06": [5.751, 3.292, 8.862], "DD-r²SCAN": [5.718, 3.272, 8.774], "r²SCAN": [5.758, 3.296, 8.828], "HSEsol": [5.709, 3.269, 8.758]}, "β_in_HSE06_degrees": 103.1, "volume_per_atom_Å3": {"HSE06": 11.67, "DD-r²SCAN": 11.42, "r²SCAN": 11.65, "HSEsol": 11.37}, "bulk_modulus_GPa": {"HSE06": 171, "DD-r²SCAN": 189, "r²SCAN": 176, "HSEsol": 187}, "elastic_constants_in_HSE06_GPa": {"C11": 278, "C12": 146, "C13": 133, "C15": 8, "C22": 283, "C23": 132, "C25": -10, "C33": 206, "C35": 2, "C44": 73, "C46": -11, "C55": 71, "C66": 66}, "band_gap_eV": {"HSE06": 3.03, "DD-r²SCAN": 4.2, "r²SCAN": 1.79, "HSEsol": 3.04}, "gap_under_pressure_meV_per_GPa": {"HSE06": 23.1, "DD-r²SCAN": 23.0, "r²SCAN": 19.7, "HSEsol": 22.7}, "dipole_to_add_per_unit_charge_for_the_conduction_band_in_HSE06_eV": [6.1, 8.3, 1.0, 0.0, 0.0, 0.0]}, "states": [{"charge": -1, "net_spin_μB": 1, "structure_in_HSE06": {"point_group_within_0.04_Å": "1", "in_words": "One Hf has 7 O at 1.98 to 2.42 Å, and lies 0.52 Å from a site of In, which in the perfect crystal has 6 neighbours at a mean 2.19 Å. A site of Ga, which in the perfect crystal has 5 neighbours at a mean 1.96 Å, is empty, with 4 O at 2.08 to 2.23 Å and 1 O at 2.42 Å from its middle. The host's other largest moves are O by 0.65 Å and O by 0.36 Å. The largest moments, in μB, are 0.84 on O.", "nearest_atoms_Å": ["Hf 0.45 0.83 1.28", "O -0.47 -0.85 0.81", "O 2.48 0.78 0.82", "O -2.53 -0.83 -1.66", "O -0.57 2.59 0.73", "O 0.58 1.08 -0.89", "O 0.61 -2.75 -1.63", "O -1.29 0.87 2.71", "O 1.38 2.37 2.81", "O -0.48 -0.80 -3.69", "O 1.42 -0.74 2.85"]}, "Bader_charges_and_volumes_in_HSE06": "Hf +2.74 e and 10.2 Å³; the perfect host's Ga +1.99 e and 8.0 Å³; the perfect host's In +1.98 e and 11.6 Å³; the perfect host's O -1.33 e and 13.1 Å³; the perfect host's Zn +1.35 e and 9.8 Å³", "elastic_dipole_eV": {"HSE06": [4.5, 8.8, 0.3, 1.5, 0.3, -0.7], "DD-r²SCAN": [4.5, 8.7, -0.9, 1.4, 0.1, -0.7], "HSEsol": [3.9, 7.9, -1.9, 1.5, 0.1, -0.7]}, "relaxation_volume_Å3": {"HSE06": 3.1, "DD-r²SCAN": 2.4, "HSEsol": 1.8}, "relaxation_volume_with_the_Fermi_level_at_the_conduction_band_Å3": {"HSE06": -0.6, "DD-r²SCAN": -1.2, "HSEsol": -1.8}, "slopes_of_the_formation_energy": {"meV_per_%_of_biaxial_strain": {"(0 0 1)": {"HSE06": -129, "DD-r²SCAN": -144, "HSEsol": -142}}, "meV_per_%_of_strain_under_uniaxial_stress": {"[1 0 0]": {"HSE06": -16, "DD-r²SCAN": -19, "HSEsol": -19}}}}, {"charge": -2, "net_spin_μB": 0, "structure_in_HSE06": {"point_group_within_0.1_Å": "1", "in_words": "One Hf has 7 O at 1.97 to 2.43 Å, and lies 0.53 Å from a site of In, which in the perfect crystal has 6 neighbours at a mean 2.19 Å. A site of Ga, which in the perfect crystal has 5 neighbours at a mean 1.96 Å, is empty, with 4 O at 2.09 to 2.24 Å and 1 O at 2.59 Å from its middle. The host's other largest moves are O by 0.64 Å, O by 0.41 Å, O by 0.37 Å and O by 0.31 Å.", "nearest_atoms_Å": ["Hf 0.46 0.83 1.27", "O -0.45 -0.86 0.82", "O 2.49 0.78 0.82", "O -0.58 2.60 0.72", "O -2.56 -0.82 -1.76", "O 0.58 1.09 -0.90", "O 0.61 -2.76 -1.64", "O -1.29 0.87 2.70", "O 1.37 2.36 2.80", "O 1.43 -0.74 2.86", "O -0.49 -0.82 -3.85"]}, "Bader_charges_and_volumes_in_HSE06": "Hf +2.73 e and 10.2 Å³", "elastic_dipole_eV": {"HSE06": [5.6, 12.4, -3.2, 1.8, 1.1, -0.9], "DD-r²SCAN": [5.5, 12.2, -5.1, 1.7, 1.3, -0.8], "r²SCAN": [3.1, 9.4, -6.9, 1.6, 1.5, -0.9], "HSEsol": [4.9, 11.3, -5.8, 1.7, 1.1, -0.8]}, "relaxation_volume_Å3": {"HSE06": 2.4, "DD-r²SCAN": 1.7, "r²SCAN": 0.0, "HSEsol": 1.2}, "relaxation_volume_with_the_Fermi_level_at_the_conduction_band_Å3": {"HSE06": -4.9, "DD-r²SCAN": -5.7, "r²SCAN": -6.3, "HSEsol": -6.1}, "slopes_of_the_formation_energy": {"meV_per_%_of_biaxial_strain": {"(0 0 1)": {"HSE06": -221, "DD-r²SCAN": -241, "r²SCAN": -211, "HSEsol": -235}}, "meV_per_%_of_strain_under_uniaxial_stress": {"[1 0 0]": {"HSE06": -30, "DD-r²SCAN": -32, "r²SCAN": -26, "HSEsol": -32}}}}], "levels": [{"transition": "(-1/-2)", "above_the_valence_band_eV": {"HSE06": 1.44, "DD-r²SCAN": 2.09, "HSEsol": 1.33}, "growth_of_its_distance_from_the_valence_band_meV_per_GPa": {"HSE06": -4, "DD-r²SCAN": -5, "HSEsol": -4}, "growth_of_its_distance_from_the_conduction_band_meV_per_GPa": {"HSE06": 27, "DD-r²SCAN": 28, "HSEsol": 27}}], "agreement_of_the_methods": "Each of the defect's volumes and slopes has 3 to 4 methods. Of the 10 that aren't close to zero, they agree on every sign, and their range is a median 21% of the largest size. They agree on the order of the charges' volumes.", "series_in_HSE06": {"hydrostatic_pressure": {"volume_change_%": [-1.5, 0.0, 1.5], "pressure_GPa": [2.68, 0.0, -2.45], "band_gap_eV": [3.092, 3.032, 2.974], "charge_-1": {"change_in_formation_energy_meV": [34, 0, -67], "mean_distance_from_Hf_to_its_4_nearest_O_Å": [2.089, 2.091, 2.093], "mean_distance_from_an_empty_site_of_Ga_to_its_neighbours_Å": [2.173, 2.21, 2.248]}, "charge_-2": {"change_in_formation_energy_meV": [16, 0, -56], "mean_distance_from_Hf_to_its_4_nearest_O_Å": [2.088, 2.09, 2.091], "mean_distance_from_an_empty_site_of_Ga_to_its_neighbours_Å": [2.224, 2.258, 2.293]}, "(-1/-2)_above_the_valence_band_eV": [1.422, 1.44, 1.45]}, "biaxial_strain_on_(0 0 1)": {"strain_%": [-2.0, -1.0, 0.0, 1.0, 2.0], "stress_GPa": [-5.47, -2.64, 0.0, 2.47, 4.77], "volume_change_per_unit_strain": 0.71, "band_gap_eV": [3.303, 3.166, 3.032, 2.904, 2.783], "rise_of_the_valence_top_beyond_its_mean_slope_meV": [0, 0, 0, -1, -5], "charge_-1": {"change_in_formation_energy_meV": [203, 116, 0, -140, -303], "mean_distance_from_Hf_to_its_4_nearest_O_Å": [2.079, 2.086, 2.091, 2.097, 2.103], "mean_distance_from_an_empty_site_of_Ga_to_its_neighbours_Å": [2.18, 2.196, 2.21, 2.221, 2.23]}, "charge_-2": {"change_in_formation_energy_meV": [379, 207, 0, -239, -508], "mean_distance_from_Hf_to_its_4_nearest_O_Å": [2.077, 2.084, 2.09, 2.096, 2.101], "mean_distance_from_an_empty_site_of_Ga_to_its_neighbours_Å": [2.225, 2.244, 2.258, 2.272, 2.284]}, "(-1/-2)_above_the_valence_band_eV": [1.616, 1.531, 1.44, 1.341, 1.235]}, "uniaxial_stress_along_[1 0 0]": {"strain_%": [-1.0, 0.0, 1.0], "stress_GPa": [-1.73, 0.0, 1.7], "volume_change_per_unit_strain": 0.24, "band_gap_eV": [3.063, 3.032, 3.002], "charge_-1": {"change_in_formation_energy_meV": [13, 0, -18], "mean_distance_from_Hf_to_its_4_nearest_O_Å": [2.089, 2.091, 2.094], "mean_distance_from_an_empty_site_of_Ga_to_its_neighbours_Å": [2.204, 2.21, 2.215]}, "charge_-2": {"change_in_formation_energy_meV": [28, 0, -36], "mean_distance_from_Hf_to_its_4_nearest_O_Å": [2.087, 2.09, 2.092], "mean_distance_from_an_empty_site_of_Ga_to_its_neighbours_Å": [2.255, 2.258, 2.263]}, "(-1/-2)_above_the_valence_band_eV": [1.454, 1.44, 1.422]}}, "run_times": ["HSE06 relaxation and search for lower states of the perfect supercell, in the DFT code (168 atoms): 39 s on one H100.", "HSE06 relaxation and search for lower states, in the DFT code, 2 runs (167 atoms): 35 to 47 s each on one H200.", "HSE06 relaxations and searches for lower states under strain of the perfect supercell, in the DFT code, 3 runs (168 atoms): 62 to 110 s each on one H200.", "HSE06 relaxations and searches for lower states under strain, in the DFT code, 2 runs (167 atoms): 209 to 266 s each on one H200.", "DD-r²SCAN relaxation and search for lower states of the perfect supercell, in the DFT code (168 atoms): 48 s on one H200.", "DD-r²SCAN relaxation and search for lower states, in the DFT code, 2 runs (167 atoms): 55 to 67 s each on one H200.", "r²SCAN relaxation and search for lower states of the perfect supercell, in the DFT code (168 atoms): 88 s on 16 vCPUs (AMD EPYC).", "r²SCAN relaxation and search for lower states, in the DFT code, 2 runs (167 atoms): 213 to 561 s each on 16 vCPUs (Intel Xeon).", "HSEsol relaxation and search for lower states of the perfect supercell, in the DFT code (168 atoms): 53 s on one H200.", "HSEsol relaxation and search for lower states, in the DFT code, 2 runs (167 atoms): 58 to 63 s each on one H200."]}